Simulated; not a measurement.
{"reaction": "SiH(CH3)3 + AlH3 → SiH2(CH3)2 + AlH2(CH3)", "what": "Exchange of ligands in the gas: CH3 on Si changes places with H on the Al of AlH3.", "about": "One reaction of two uncharged molecules in the gas. The first is a precursor for atomic layer or chemical vapour deposition, a fragment of one or the product of its earlier exchanges, and the other a co-reactant, etchant, by-product or radical that it may meet. Such reactions run where doses overlap, and are only analogues of those on a surface. The reaction was listed by rule, so the same pair may react faster in another way, and its molecules may never have been made. Each is taken as a monomer, though some, such as BH3 and many of Al's, dimerise. Formulas show which atoms are joined, and no multiple bonds.", "method": {"program": "PySCF 2.15.1, in Gaussian basis sets with density fitting. Elements beyond Kr have scalar-relativistic core potentials, and lighter ones no relativity.", "search": "The learned potential OrbMol-v2 searched each molecule's shapes, conformers and spins. It sought the path from random guesses with the bonds half made, and by drawing the free molecules together, and followed each saddle down on both sides. Isomers of one complex are taken to interconvert freely.", "structures": "The lowest few forms of each molecule and the lowest path's saddles were relaxed in ωB97X-D3(BJ), in def2-TZVP with def2-SVP on C and H. So were that path's intermediates, and the reactants' complex and the deepest one where the potential binds them by over 34 kJ/mol, in one whole spin. That functional also gave the harmonic vibrations (by finite differences), the dipoles, the Mayer bond orders and the Hirshfeld charges, whose free atoms are spherical, spin-restricted Hartree–Fock ones.", "energies": "Single points on those structures in def2-TZVPD, with no counterpoise correction. ωB97M-V is the main method, and each molecule has the spin that is lowest in it. Open shells are unrestricted, and so is a singlet saddle, pair's complex or molecule with a partly filled d shell, where ωB97X-D3(BJ) finds that lower. Those states were tested for stability only in that functional, from which the others start. The d⁰ molecules of Cr, Ru and Os were tested too, unless a doubt says otherwise, but are taken as open shells only where all four functionals prefer that by 8 kJ/mol or more, since exact exchange favours it. Other singlet molecules are restricted and untested. r²SCAN has no exact exchange, and usually puts barriers too low. Spin–orbit coupling is left out, but for the levels of free O, OH and halogen atoms, which are from separate first-order PBE0 runs in our DFT code.", "CCSD(T)": "On restricted Hartree–Fock orbitals with a frozen core, in def2-TZVPP, plus MP2's change on going to def2-QZVPP. It isn't extrapolated to a complete basis. Transition metals' outer s and p shells, and the d shells of Ga to Br and In to I, are correlated in these valence bases with no counterpoise correction, which overbinds their saddles and complexes (by up to 26 kJ/mol, or 39%, in a few tests in MP2).", "thermal_terms": "Ideal gases at 1 bar, of rigid rotors with unscaled harmonic vibrations, each in one conformer. The entropy of modes under about 100 cm⁻¹ is damped by Grimme's formula. All the methods share these terms.", "rates": "Transition-state theory from the free reactants over each saddle, with Eckart's tunnelling. That is in series with their meeting, as hard spheres 5 Å across, and with the products' parting, by detailed balance with such a meeting (or for a single product, with its falling apart at kT/h). They're forward rates, in the limit of high pressure, with any complex in a steady state. An error of 10 kJ/mol changes one eightfold at 300 °C. The shared entropies' error can be tenfold too, and isn't in the spread."}, "known_errors": ["Against measurements on small molecules, ωB97M-V missed three of our five marks. Its reaction enthalpies are off by 7 kJ/mol on average (8%) in 27 cases with no transition metal, which passed, and by 20 (24%) in 14 with one, which missed. Its 16 rates of abstraction are off threefold on average, which passed. Its 12 other rates are off twentyfold, and their changes between like cases by 106%, which missed. The worst are its only two of transition metals: Ti(NMe2)4 with NH3 is ten million times too slow, for no known reason, and Fe(CO)4 with H2, which changes spin, 20,000 times too fast. Its 20 activation energies are off by 7 kJ/mol (42%), which missed. In that order CCSD(T), which lacks that Ti case, is off by 6%, 16%, elevenfold, eightfold and 21%. Four more cases have no calculated rate. Nearly all the rates are of silanes and germanes, and none is of Mo, W, Ru, Rh or Ir, nor of an exchange between centres, a silylation, an addition to an oxo or a transfer of O.", "In 47 random cases with a rate, most of them small, a separate search from other random starts gave one over ten times higher in 1 (2%), by 300,000 times, and over ten times lower in 2.", "DFT refines only the potential's lowest saddle for a stage, unless that fails. "], "molecules": {"SiH(CH3)3": {"spin": "singlet", "reacting_bonds": ["Si–C 1.87 Å, order 1.11"], "charges_e": ["Si +0.36"], "dipole_D": 0.64, "symmetry_number": 3}, "AlH3": {"spin": "singlet", "reacting_bonds": ["Al–H 1.59 Å, order 0.95"], "charges_e": ["Al +0.49"], "dipole_D": 0.0, "symmetry_number": 6}, "SiH2(CH3)2": {"spin": "singlet", "reacting_bonds": ["Si–H 1.49 Å, order 0.95"], "charges_e": ["Si +0.34"], "dipole_D": 0.83, "symmetry_number": 2}, "AlH2(CH3)": {"spin": "singlet", "reacting_bonds": ["Al–C 1.95 Å, order 1.07"], "charges_e": ["Al +0.52"], "dipole_D": 0.82, "symmetry_number": 2}}, "reaction_enthalpy_at_298_K_kJ_mol": {"ωB97M-V": 1.0, "PW6B95-D3(BJ)": -1.0, "PBE0-D3(BJ)": 0.3, "r²SCAN-D4": -1.2, "CCSD(T)": 0.9, "range": "2.2 kJ/mol, of values near zero", "signs": "too near zero to tell"}, "of_which_zero_point_kJ_mol": 1.8, "reaction_entropy_at_298_K_J_mol_K": 29.3, "ωB97M-V_reaction_free_energy_at_1_bar_kJ_mol": {"100 °C": -9.6, "200 °C": -12.1, "300 °C": -14.5, "400 °C": -16.8}, "paths": [{"whole_spin": "singlet", "tries": 128, "path": "The lowest found. A lower one may exist.", "stages": [{"saddle_between": "the reactants' complex and the products' complex, by descents on the potential, whose saddle is like this one", "imaginary_mode_cm-1": "294i", "enthalpy_over_the_free_reactants_at_298_K_kJ_mol": {"ωB97M-V": 79.4, "PW6B95-D3(BJ)": 68.6, "PBE0-D3(BJ)": 64.0, "r²SCAN-D4": 62.2, "CCSD(T)": 82.7, "range": "20.5 kJ/mol, 29% of their mean size", "signs": "agree"}, "of_which_zero_point_kJ_mol": 13.2, "entropy_at_298_K_J_mol_K": -146.7, "parting": ["Si–C 2.35 Å, order 0.47", "Al–H 1.65 Å, order 0.48"], "forming": ["Si–H 1.70 Å, order 0.40", "Al–C 2.05 Å, order 0.69"], "other_bonds_between_the_two": ["Si–Al 2.65 Å, order 0.30"], "charge_on_the_first_reactants_atoms_e": 0.09, "structure_Å": "C 0.00 0.00 0.00; H -0.79 -0.65 0.40; H 0.95 -0.21 0.50; H -0.27 1.02 0.34; Si 0.61 -1.58 -1.63; H 0.61 -2.32 -0.33; C -0.48 -2.69 -2.68; H -0.35 -2.50 -3.75; H -0.27 -3.75 -2.45; H -1.54 -2.50 -2.44; C 2.41 -1.43 -2.11; H 2.87 -0.57 -1.60; H 2.52 -1.28 -3.19; H 2.95 -2.34 -1.81; Al -0.17 0.94 -1.82; H 0.20 -0.37 -2.76; H -1.70 1.26 -2.08; H 1.02 1.98 -1.98"}], "lowest_complexes_found": [{"what": "the reactants' complex", "enthalpy_over_the_free_reactants_at_298_K_kJ_mol": {"ωB97M-V": -39.7, "PW6B95-D3(BJ)": -44.5, "PBE0-D3(BJ)": -46.5, "r²SCAN-D4": -46.4, "range": "6.8 kJ/mol, 15% of their mean size", "signs": "agree"}, "entropy_at_298_K_J_mol_K": -118.6, "parting": ["Si–C 1.86 Å, order 1.15", "Al–H 1.60 Å, order 0.93"], "forming": ["Si–H 3.14 Å, order 0.02", "Al–C 3.45 Å, order 0.00"], "other_bonds_between_the_two": ["Si–Al 3.04 Å, order 0.16", "H–Al 1.86 Å, order 0.23"], "charge_on_the_first_reactants_atoms_e": 0.2}]}], "rates": {"°C": [100, 200, 300, 400], "log10_rate_constant_cm3_per_molecule_and_s": {"ωB97M-V": [-25.2, -22.8, -21.2, -20.0], "PW6B95-D3(BJ)": [-23.7, -21.6, -20.2, -19.2], "PBE0-D3(BJ)": [-23.1, -21.1, -19.8, -18.8], "r²SCAN-D4": [-22.8, -20.9, -19.6, -18.7], "CCSD(T)": [-25.7, -23.2, -21.5, -20.3], "range": [2.9, 2.3, 1.9, 1.6]}, "ωB97M-V_log10_chance_per_collision": [-15.9, -13.5, -11.9, -10.8], "ωB97M-V_limited_at_300_°C_by": "a saddle", "ωB97M-V_tunnelling_factor_at_the_highest_saddle": [1.1, 1.0, 1.0, 1.0]}, "run_times": ["search over shapes, conformers and spins, with the learned potential OrbMol-v2, 4 runs (4 to 14 atoms): 13 to 23 s each on 4 vCPUs (AMD EPYC, Intel Xeon).", "ωB97X-D3(BJ) relaxations and vibrations, and single points in four functionals, in PySCF, 4 runs (4 to 14 atoms): 15 to 213 s each on 4 vCPUs (AMD EPYC).", "search for a reaction's path, with the learned potential OrbMol-v2, 2 runs (18 atoms): 251 to 614 s each on 16 vCPUs (AMD EPYC, Intel Xeon).", "ωB97X-D3(BJ) saddle search and vibrations, and single points in four functionals, in PySCF (18 atoms): 399 s on 8 vCPUs (AMD EPYC).", "ωB97X-D3(BJ) relaxation of a complex, its vibrations, and single points in four functionals, in PySCF (18 atoms): 480 s on 8 vCPUs (AMD EPYC).", "CCSD(T) in a triple-zeta basis, and MP2 in that and a quadruple-zeta one, in PySCF (18 atoms): 1,341 s on 16 vCPUs (AMD EPYC).", "CCSD(T) in a triple-zeta basis, and MP2 in that and a quadruple-zeta one, in PySCF, 2 runs (11 to 14 atoms): 155 to 525 s each on 8 vCPUs (Intel Xeon).", "CCSD(T) in a triple-zeta basis, and MP2 in that and a quadruple-zeta one, in PySCF, 2 runs (4 to 7 atoms): 7 to 32 s each on 4 vCPUs (AMD EPYC)."]}